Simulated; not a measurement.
{"formula": "CmBr3·6H2O", "space_group": "P2/c", "property": "Bader charges", "method": {"name": "r²SCAN+rVV10, with Bader's analysis of the density", "program": "our DFT code", "known_error": "In our tests on over 100 crystals, our DFT code's and VASP's mean charges of an element differed by 0.01 e in the median, and by about 0.3 e at most, in perchlorates, where our DFT code's match a calculation with all the electrons."}, "notes": ["A Bader charge is not an oxidation state: in a salt it's usually smaller, and in an alloy it also counts how the atoms share the space.", "Our own script averages the atoms' charges, and gives any maximum of the density on a bond between two like atoms of a non-metal or metalloid to those atoms.", "The values leave out spin–orbit coupling.", "The remaining notes are on the crystal's structure and ground state.", "Nearly all the compounds of Cm from which the hull is built are copies of like elements' compounds, so a missing competing phase is likelier than usual.", "In a crystal of molecules, the gap in r²SCAN+rVV10 was typically 35 to 45% narrower than by G₀W₀ in our tests.", "With spin–orbit coupling a gap in r²SCAN+rVV10 is usually too narrow, so it needn't be nearer the real one than the gap without.", "r²SCAN+rVV10 can choose the wrong magnetic order, or give one to a crystal that really has none."], "caution": "The crystal's structure or ground state is in some doubt; see the notes after the results.", "values": {"mean_charges_e": {"Cm": 2.23, "O": -1.24, "H": 0.61, "Br": -0.7}, "mean_basin_volumes_Å3": {"Cm": 17.3, "O": 17.5, "H": 2.2, "Br": 39.8}}, "structure": {"cell": {"a": 8.1, "b": 6.678, "c": 12.454, "beta": 127.15}, "sites": [["Cm", "2e", 0, 0.1663, 0.25], ["O", "4g", 0.0536, 0.4264, 0.1395], ["O", "4g", 0.2713, 0.064, 0.2294], ["O", "4g", 0.3273, 0.3208, 0.4329], ["H", "4g", 0.0303, 0.4512, 0.8916], ["H", "4g", 0.1933, 0.4714, 0.1757], ["H", "4g", 0.2541, 0.0961, 0.1463], ["H", "4g", 0.3328, 0.0692, 0.754], ["H", "4g", 0.3653, 0.3478, 0.5223], ["H", "4g", 0.4538, 0.2678, 0.4501], ["Br", "2f", 0.5, 0.6296, 0.25], ["Br", "4g", 0.209, 0.1607, 0.9509]], "relaxed_in": "r²SCAN+rVV10", "starting_structure": "a guess, made by putting other elements into another crystal's structure, with its cell estimated from like compounds, by learned potentials and a fit to DFT's volumes"}, "ground_state": {"method": "r²SCAN+rVV10", "program": "our DFT code", "energy_above_hull_meV_per_atom": 0, "magnetic_order": "ferromagnetic", "kind_of_order_is_decided_in_this_method": false}, "notes_on_the_results": {"notes": ["The remaining notes are on the crystal's structure and ground state.", "The magnetic order is undecided, since the lowest states are too close to rank with confidence.", "The gap depends on the order: in r²SCAN+rVV10 and on the same k-points, another state, with opposed spins and no net moment, has a gap that is 0.06 eV wider."]}, "run_times": {"this_property": ["Our DFT code, r²SCAN+rVV10 single point with Bader charges (44 atoms, 72 k-points, spin-polarised): 2.3 min on 16 vCPUs (Intel Xeon)."]}}